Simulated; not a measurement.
{"formula": "Ra4AsI5", "space_group": "Immm", "property": "Bader charges", "method": {"name": "r²SCAN+rVV10, with Bader's analysis of the density", "program": "our DFT code", "known_error": "In our tests on over 100 crystals, our DFT code's and VASP's mean charges of an element differed by 0.01 e in the median, and by about 0.3 e at most, in perchlorates, where our DFT code's match a calculation with all the electrons."}, "notes": ["Sites are numbered by element in the order of the structure's list, and are given only where an element's atoms differ by 0.05 e or more.", "A Bader charge is not an oxidation state: in a salt it's usually smaller, and in an alloy it also counts how the atoms share the space.", "Our own script averages the atoms' charges, and gives any maximum of the density on a bond between two like atoms of a non-metal or metalloid to those atoms.", "The values leave out spin–orbit coupling.", "The remaining notes are on the crystal's structure and ground state.", "Nearly all the compounds of Ra from which the hull is built are copies of like elements' compounds, so a missing competing phase is likelier than usual.", "The gap of a halide in r²SCAN+rVV10 is typically 25 to 35% too narrow, by our tests."], "caution": "The crystal's structure or ground state is in some doubt; see the notes after the results.", "values": {"mean_charges_e": {"Ra": 1.47, "As": -1.94, "I": -0.79}, "charges_of_unlike_sites_e": {"Ra1": 1.44, "Ra2": 1.51}, "mean_basin_volumes_Å3": {"Ra": 34.8, "As": 52.8, "I": 56.9}}, "structure": {"cell": {"a": 5.172, "b": 9.42, "c": 20.255}, "sites": [["Ra", "4g", 0, 0.2664, 0], ["Ra", "4i", 0, 0, 0.3274], ["As", "2c", 0.5, 0.5, 0], ["I", "2b", 0, 0.5, 0.5], ["I", "8l", 0, 0.2347, 0.1724]], "relaxed_in": "r²SCAN+rVV10", "starting_structure": "a guess, made by putting other elements into another crystal's structure, with its cell estimated from like compounds, by learned potentials and a fit to DFT's volumes"}, "ground_state": {"method": "r²SCAN+rVV10", "program": "our DFT code", "energy_above_hull_meV_per_atom": 68, "magnetic_order": "none"}, "notes_on_the_results": {"notes": ["The basins leave out 3% of the cell, where the density is under 0.001 electrons per bohr³.", "The remaining notes are on the crystal's structure and ground state.", "The crystal's relaxation moved far from the starting structure.", "The crystal's relaxation began in space group C2/m with 10 atoms in the primitive cell, and ended within 0.03 Å of the higher symmetry of space group Immm."]}, "run_times": {"this_property": ["Our DFT code, r²SCAN+rVV10 single point with Bader charges (10 atoms, 80 k-points): 41 s on 16 vCPUs (Intel Xeon)."]}}